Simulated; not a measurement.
{"series": "Reactions of ZnCl2 in the gas: exchange at Zn–Cl", "what_changes": "the other molecule", "about": "These values are gathered from the members' own records, and the series may have further members that aren't given here. A pair of members is compared in the methods that have both. The methods disagree on it if two put it in opposite orders, each by more than any stated margin, and it's otherwise too close to tell if one is within that margin. Signs are counted likewise. A percentage is null where the mean size is within the margin. Agreement between methods doesn't show that they're right.", "quantities": [{"quantity": "the reaction's enthalpy at 298 K, in kJ/mol", "methods_and_checks": ["Single points in def2-TZVPD in PySCF, on ωB97X-D3(BJ) structures (or in a few cases ωB97X-V's) that the learned potential OrbMol-v2 proposed, with harmonic thermal terms. Each is one reaction of free molecules in the gas, which was listed by rule, and the pair may react faster in another way. Against measurements on small molecules, ωB97M-V missed three of our five marks. Its reaction enthalpies are off by 7 kJ/mol on average (8%) in 27 cases with no transition metal, which passed, and by 20 (24%) in 14 with one, which missed. Its 16 rates of abstraction are off threefold on average, which passed. Its 12 other rates are off twentyfold, and their changes between like cases by 106%, which missed. The worst are its only two of transition metals: Ti(NMe2)4 with NH3 is ten million times too slow, for no known reason, and Fe(CO)4 with H2, which changes spin, 20,000 times too fast. Its 20 activation energies are off by 7 kJ/mol (42%), which missed. In that order CCSD(T), which lacks that Ti case, is off by 6%, 16%, elevenfold, eightfold and 21%. Four more cases have no calculated rate. Nearly all the rates are of silanes and germanes, and none is of Mo, W, Ru, Rh or Ir, nor of an exchange between centres, a silylation, an addition to an oxo or a transfer of O."], "members": [{"member": "ZnCl2 + (CH3)2NNH2 → Zn(CH3N(CH3)NH)Cl + HCl", "ωB97M-V": 105.1, "PW6B95-D3(BJ)": 104.2, "PBE0-D3(BJ)": 103.5, "r²SCAN-D4": 96.6}, {"member": "ZnCl2 + (CH3)3CNH2 → Zn((CH3)3CNH)Cl + HCl", "ωB97M-V": 101.6, "PW6B95-D3(BJ)": 103.3, "PBE0-D3(BJ)": 102.4, "r²SCAN-D4": 98.6}, {"member": "ZnCl2 + Al(C2H5)3 → Zn(C2H5)Cl + Al(C2H5)2Cl", "ωB97M-V": -49.4, "PW6B95-D3(BJ)": -51.0, "PBE0-D3(BJ)": -50.0, "r²SCAN-D4": -54.2}, {"member": "ZnCl2 + Al(CH3)3 → Zn(CH3)Cl + Al(CH3)2Cl", "ωB97M-V": -49.8, "PW6B95-D3(BJ)": -49.9, "PBE0-D3(BJ)": -49.4, "r²SCAN-D4": -52.9}, {"member": "ZnCl2 + Al(N(CH3)2)3 → Zn(N(CH3)2)Cl + Al(N(CH3)2)2Cl", "note": "Its own record has doubts.", "ωB97M-V": 33.3, "PW6B95-D3(BJ)": 34.2, "PBE0-D3(BJ)": 30.6, "r²SCAN-D4": 28.5}, {"member": "ZnCl2 + AlH(CH3)2 → ZnHCl + Al(CH3)2Cl", "ωB97M-V": -64.1, "PW6B95-D3(BJ)": -61.2, "PBE0-D3(BJ)": -61.7, "r²SCAN-D4": -67.1}, {"member": "ZnCl2 + AlH3 → ZnHCl + AlH2Cl", "ωB97M-V": -54.8, "PW6B95-D3(BJ)": -52.2, "PBE0-D3(BJ)": -52.2, "r²SCAN-D4": -58.0}, {"member": "ZnCl2 + AlI3 → ZnClI + AlClI2", "ωB97M-V": -34.8, "PW6B95-D3(BJ)": -33.1, "PBE0-D3(BJ)": -31.8, "r²SCAN-D4": -34.3}, {"member": "ZnCl2 + BH3 → ZnHCl + BH2Cl", "ωB97M-V": 9.5, "PW6B95-D3(BJ)": 9.5, "PBE0-D3(BJ)": 8.0, "r²SCAN-D4": 6.0}, {"member": "ZnCl2 + CH3CH(CH3)OH → Zn(CH3CH(CH3)O)Cl + HCl", "ωB97M-V": 85.6, "PW6B95-D3(BJ)": 86.2, "PBE0-D3(BJ)": 86.8, "r²SCAN-D4": 79.2}, {"member": "ZnCl2 + CH3OH → Zn(CH3O)Cl + HCl", "ωB97M-V": 94.3, "PW6B95-D3(BJ)": 95.6, "PBE0-D3(BJ)": 96.4, "r²SCAN-D4": 89.9}, {"member": "ZnCl2 + H2O2 → Zn(OOH)Cl + HCl", "ωB97M-V": 89.8, "PW6B95-D3(BJ)": 91.4, "PBE0-D3(BJ)": 93.7, "r²SCAN-D4": 83.6}, {"member": "ZnCl2 + HCOOH → Zn(HCOO)Cl + HCl", "ωB97M-V": 26.8, "PW6B95-D3(BJ)": 27.0, "PBE0-D3(BJ)": 31.2, "r²SCAN-D4": 24.3}, {"member": "ZnCl2 + HI → ZnClI + HCl", "ωB97M-V": -22.8, "PW6B95-D3(BJ)": -25.2, "PBE0-D3(BJ)": -26.1, "r²SCAN-D4": -22.5}, {"member": "ZnCl2 + HN(CH3)2 → Zn(N(CH3)2)Cl + HCl", "ωB97M-V": 114.0, "PW6B95-D3(BJ)": 116.3, "PBE0-D3(BJ)": 114.3, "r²SCAN-D4": 111.0}, {"member": "ZnCl2 + N2H4 → Zn(NH2NH)Cl + HCl", "ωB97M-V": 109.9, "PW6B95-D3(BJ)": 113.4, "PBE0-D3(BJ)": 111.9, "r²SCAN-D4": 108.6}, {"member": "ZnCl2 + Si2Cl6 → Zn(SiCl3)Cl + SiCl4", "ωB97M-V": -6.3, "PW6B95-D3(BJ)": -1.4, "PBE0-D3(BJ)": 1.8, "r²SCAN-D4": -2.1}, {"member": "ZnCl2 + Si2H6 → Zn(SiH3)Cl + SiH3Cl", "ωB97M-V": -8.9, "PW6B95-D3(BJ)": -5.0, "PBE0-D3(BJ)": -1.6, "r²SCAN-D4": -4.1}, {"member": "ZnCl2 + Si2H6 → ZnHCl + SiH3SiH2Cl", "ωB97M-V": 22.5, "PW6B95-D3(BJ)": 25.9, "PBE0-D3(BJ)": 25.2, "r²SCAN-D4": 23.5}, {"member": "ZnCl2 + SiH(CH3)3 → ZnHCl + SiCl(CH3)3", "ωB97M-V": -7.6, "PW6B95-D3(BJ)": -2.3, "PBE0-D3(BJ)": -4.2, "r²SCAN-D4": -7.1}, {"member": "ZnCl2 + SiH2Cl2 → Zn(SiHCl2)Cl + HCl", "ωB97M-V": 92.2, "PW6B95-D3(BJ)": 89.4, "PBE0-D3(BJ)": 84.2, "r²SCAN-D4": 90.2}, {"member": "ZnCl2 + SiH2Cl2 → ZnHCl + SiHCl3", "ωB97M-V": 13.5, "PW6B95-D3(BJ)": 17.7, "PBE0-D3(BJ)": 16.5, "r²SCAN-D4": 12.8}, {"member": "ZnCl2 + SiH2I2 → ZnClI + SiH2ClI", "ωB97M-V": -38.3, "PW6B95-D3(BJ)": -37.1, "PBE0-D3(BJ)": -35.3, "r²SCAN-D4": -36.6}, {"member": "ZnCl2 + SiH3N(CH3)2 → Zn(N(CH3)2)Cl + SiH3Cl", "ωB97M-V": 74.4, "PW6B95-D3(BJ)": 74.1, "PBE0-D3(BJ)": 72.2, "r²SCAN-D4": 68.7}, {"member": "ZnCl2 + SiH4 → Zn(SiH3)Cl + HCl", "ωB97M-V": 83.9, "PW6B95-D3(BJ)": 82.0, "PBE0-D3(BJ)": 76.3, "r²SCAN-D4": 81.4}, {"member": "ZnCl2 + SiHCl3 → Zn(SiCl3)Cl + HCl", "ωB97M-V": 88.8, "PW6B95-D3(BJ)": 85.7, "PBE0-D3(BJ)": 80.8, "r²SCAN-D4": 87.3}, {"member": "ZnCl2 + Zn(C2H5)2 → Zn(C2H5)Cl + Zn(C2H5)Cl", "note": "Its own record has doubts.", "ωB97M-V": -36.8, "PW6B95-D3(BJ)": -38.8, "PBE0-D3(BJ)": -38.2, "r²SCAN-D4": -39.5}], "agreement": {"margin": 4.0, "all methods": {"on_each_member's_sign": {"agree": 24, "disagree": 0, "too_close_to_tell": 3}, "on_each_pair's_order": {"agree": 326, "disagree": 2, "too_close_to_tell": 23}}, "PW6B95-D3(BJ) against ωB97M-V": {"on_each_member's_sign": {"agree": 25, "disagree": 0, "too_close_to_tell": 2}, "on_each_pair's_order": {"agree": 330, "disagree": 0, "too_close_to_tell": 21}, "mean_difference": 1.0, "mean_absolute_difference_as_percent_of_the_mean_size": 3.8, "mean_absolute_difference_in_changes_between_members_as_percent_of_their_mean_size": 4.0}, "PBE0-D3(BJ) against ωB97M-V": {"on_each_member's_sign": {"agree": 25, "disagree": 0, "too_close_to_tell": 2}, "on_each_pair's_order": {"agree": 330, "disagree": 0, "too_close_to_tell": 21}, "mean_difference": 0.507, "mean_absolute_difference_as_percent_of_the_mean_size": 5.8, "mean_absolute_difference_in_changes_between_members_as_percent_of_their_mean_size": 6.4}, "r²SCAN-D4 against ωB97M-V": {"on_each_member's_sign": {"agree": 26, "disagree": 0, "too_close_to_tell": 1}, "on_each_pair's_order": {"agree": 331, "disagree": 0, "too_close_to_tell": 20}, "mean_difference": -2.21, "mean_absolute_difference_as_percent_of_the_mean_size": 5.6, "mean_absolute_difference_in_changes_between_members_as_percent_of_their_mean_size": 4.9}}}, {"quantity": "the enthalpy of the fastest path's highest saddle over the free reactants at 298 K, in kJ/mol", "methods_and_checks": ["Single points in def2-TZVPD in PySCF, on ωB97X-D3(BJ) structures (or in a few cases ωB97X-V's) that the learned potential OrbMol-v2 proposed, with harmonic thermal terms. Each is one reaction of free molecules in the gas, which was listed by rule, and the pair may react faster in another way. Against measurements on small molecules, ωB97M-V missed three of our five marks. Its reaction enthalpies are off by 7 kJ/mol on average (8%) in 27 cases with no transition metal, which passed, and by 20 (24%) in 14 with one, which missed. Its 16 rates of abstraction are off threefold on average, which passed. Its 12 other rates are off twentyfold, and their changes between like cases by 106%, which missed. The worst are its only two of transition metals: Ti(NMe2)4 with NH3 is ten million times too slow, for no known reason, and Fe(CO)4 with H2, which changes spin, 20,000 times too fast. Its 20 activation energies are off by 7 kJ/mol (42%), which missed. In that order CCSD(T), which lacks that Ti case, is off by 6%, 16%, elevenfold, eightfold and 21%. Four more cases have no calculated rate. Nearly all the rates are of silanes and germanes, and none is of Mo, W, Ru, Rh or Ir, nor of an exchange between centres, a silylation, an addition to an oxo or a transfer of O."], "members": [{"member": "ZnCl2 + HCOOH → Zn(HCOO)Cl + HCl", "ωB97M-V": 7.7, "PW6B95-D3(BJ)": 9.6, "PBE0-D3(BJ)": 7.4, "r²SCAN-D4": -2.1}, {"member": "ZnCl2 + HI → ZnClI + HCl", "ωB97M-V": 5.8, "PW6B95-D3(BJ)": -4.5, "PBE0-D3(BJ)": -14.9, "r²SCAN-D4": -19.2}, {"member": "ZnCl2 + Si2Cl6 → Zn(SiCl3)Cl + SiCl4", "ωB97M-V": 147.8, "PW6B95-D3(BJ)": 130.0, "PBE0-D3(BJ)": 138.9, "r²SCAN-D4": 139.4}, {"member": "ZnCl2 + Si2H6 → Zn(SiH3)Cl + SiH3Cl", "ωB97M-V": 116.2, "PW6B95-D3(BJ)": 104.7, "PBE0-D3(BJ)": 104.2, "r²SCAN-D4": 100.3}, {"member": "ZnCl2 + Si2H6 → ZnHCl + SiH3SiH2Cl", "ωB97M-V": 90.9, "PW6B95-D3(BJ)": 81.5, "PBE0-D3(BJ)": 80.0, "r²SCAN-D4": 79.9}, {"member": "ZnCl2 + SiH(CH3)3 → ZnHCl + SiCl(CH3)3", "ωB97M-V": 74.5, "PW6B95-D3(BJ)": 72.0, "PBE0-D3(BJ)": 66.6, "r²SCAN-D4": 64.3}, {"member": "ZnCl2 + SiH2Cl2 → Zn(SiHCl2)Cl + HCl", "ωB97M-V": 176.6, "PW6B95-D3(BJ)": 162.9, "PBE0-D3(BJ)": 146.9, "r²SCAN-D4": 142.5}, {"member": "ZnCl2 + SiH2Cl2 → ZnHCl + SiHCl3", "ωB97M-V": 85.2, "PW6B95-D3(BJ)": 73.1, "PBE0-D3(BJ)": 72.8, "r²SCAN-D4": 72.1}, {"member": "ZnCl2 + SiH2I2 → ZnClI + SiH2ClI", "ωB97M-V": 37.2, "PW6B95-D3(BJ)": 28.2, "PBE0-D3(BJ)": 25.9, "r²SCAN-D4": 28.4}, {"member": "ZnCl2 + SiH4 → Zn(SiH3)Cl + HCl", "ωB97M-V": 160.3, "PW6B95-D3(BJ)": 147.5, "PBE0-D3(BJ)": 131.2, "r²SCAN-D4": 125.8}, {"member": "ZnCl2 + SiHCl3 → Zn(SiCl3)Cl + HCl", "ωB97M-V": 181.8, "PW6B95-D3(BJ)": 175.4, "PBE0-D3(BJ)": 170.3, "r²SCAN-D4": 176.2}], "agreement": {"margin": 4.0, "all methods": {"on_each_member's_sign": {"agree": 9, "disagree": 1, "too_close_to_tell": 1}, "on_each_pair's_order": {"agree": 51, "disagree": 1, "too_close_to_tell": 3}}, "PW6B95-D3(BJ) against ωB97M-V": {"on_each_member's_sign": {"agree": 10, "disagree": 1}, "on_each_pair's_order": {"agree": 53, "disagree": 0, "too_close_to_tell": 2}, "mean_difference": -9.42, "mean_absolute_difference_as_percent_of_the_mean_size": 9.9, "mean_absolute_difference_in_changes_between_members_as_percent_of_their_mean_size": 8.1}, "PBE0-D3(BJ) against ωB97M-V": {"on_each_member's_sign": {"agree": 10, "disagree": 1}, "on_each_pair's_order": {"agree": 53, "disagree": 1, "too_close_to_tell": 1}, "mean_difference": -14.1, "mean_absolute_difference_as_percent_of_the_mean_size": 14.3, "mean_absolute_difference_in_changes_between_members_as_percent_of_their_mean_size": 12.9}, "r²SCAN-D4 against ωB97M-V": {"on_each_member's_sign": {"agree": 9, "disagree": 1, "too_close_to_tell": 1}, "on_each_pair's_order": {"agree": 52, "disagree": 1, "too_close_to_tell": 2}, "mean_difference": -16.0, "mean_absolute_difference_as_percent_of_the_mean_size": 16.3, "mean_absolute_difference_in_changes_between_members_as_percent_of_their_mean_size": 14.8}}}]}